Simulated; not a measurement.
{"material": "amorphous Si₇₂La₂₃Al₅ oxynitride with 31% N", "family": "silicate, aluminate and oxynitride glasses", "design": {"Al": 5, "Mg": 0, "Sr": 0, "La": 23, "Y": 0, "Sc": 0, "Ta": 0, "Ti": 0, "nitrogen": 31}, "nominal_atomic_percent": {"Si": 27.58, "La": 8.81, "Al": 1.92, "O": 42.57, "N": 19.12}, "method": "One small cell of this glass, which a learned potential quenched from the melt. r²SCAN in the DFT code relaxed the atoms without spin, in a cell whose volume the potential had set, and HSE06 was run on the result. A gap lies between a cell's highest filled and lowest empty levels at Γ, so tail and defect states count. The formation energy is from the elements' crystals and O₂ and N₂ molecules, with no correction. The quench is many orders of magnitude faster than any real melt's, and the glass has no hydrogen or pores, so a deposited film may be denser or lighter. This composition may crystallise, unmix or lose nitrogen when it is really melted.", "check_against_measurements": "None of these values has been checked against measurements.", "atoms_in_the_cell": {"Al": 2, "La": 7, "N": 15, "O": 33, "Si": 21}, "shows_crystalline_order": false, "formation_energy_ev_per_atom": -2.462, "r2scan_gap_ev": 3.302, "hse06_gap_ev": 4.612, "relaxation": {"converged": true, "steps": 10, "energy_change_ev": -0.183, "largest_force_left_ev_per_angstrom": 0.017}, "structure_from_the_learned_potential": {"cubic_cell_side_angstrom": 10.17, "positions_angstrom": {"Al": [[6.368, 5.922, 1.865], [5.672, 2.539, 8.122]], "La": [[6.072, 5.95, 5.419], [1.595, 6.365, 4.881], [6.884, 1.746, 4.685], [10.01, 3.488, 7.12], [7.367, 1.515, 0.915], [3.282, 0.787, 3.076], [3.298, 7.788, 8.457]], "N": [[5.63, 1.462, 6.668], [3.212, 0.239, 8.244], [8.062, 8.612, 2.885], [5.809, 7.675, 1.672], [0.932, 9.295, 9.518], [3.769, 7.077, 5.619], [9.276, 7.42, 0.681], [3.948, 9.947, 5.284], [0.993, 8.039, 6.725], [0.121, 7.721, 3.482], [1.564, 2.299, 3.75], [2.99, 1.474, 0.706], [3.362, 6.718, 0.618], [8.05, 5.83, 2.684], [2.667, 4.564, 2.662]], "O": [[7.172, 7.587, 6.382], [4.799, 2.616, 3.285], [6.092, 0.216, 2.639], [6.465, 4.86, 0.478], [5.72, 8.069, 8.562], [2.629, 4.133, 10.112], [0.451, 0.528, 7.295], [1.93, 4.409, 6.66], [5.803, 8.256, 4.25], [9.098, 9.377, 5.45], [4.529, 3.86, 7.643], [8.797, 7.939, 8.346], [9.668, 5.78, 6.625], [0.752, 2.986, 1.311], [10.129, 4.417, 3.56], [7.644, 4.147, 4.868], [8.469, 10.031, 10.108], [0.912, 5.594, 1.169], [9.033, 4.837, 9.693], [1.174, 2.079, 9.04], [3.006, 2.081, 6.317], [3.995, 4.27, 5.092], [5.269, 5.225, 3.079], [7.998, 2.973, 2.652], [7.234, 3.235, 8.71], [7.116, 5.852, 8.233], [9.579, 0.512, 3.262], [0.714, 6.422, 8.848], [9.455, 2.085, 5.356], [4.048, 9.28, 0.425], [5.354, 1.432, 9.562], [3.546, 8.414, 3.002], [1.207, 0.068, 4.945]], "Si": [[6.422, 8.78, 2.805], [0.335, 1.369, 4.34], [9.359, 9.115, 3.828], [7.403, 4.733, 9.368], [10.039, 6.05, 0.046], [1.945, 2.662, 0.225], [4.05, 0.808, 6.598], [4.154, 7.941, 1.449], [9.01, 7.238, 2.41], [2.544, 5.341, 1.064], [1.427, 0.444, 8.619], [3.367, 3.659, 6.512], [10.077, 7.043, 7.527], [9.515, 8.846, 9.868], [0.408, 9.505, 6.181], [7.08, 7.505, 7.958], [1.177, 3.58, 2.789], [4.157, 4.091, 3.444], [3.95, 0.595, 9.83], [4.206, 8.407, 4.711], [8.445, 4.347, 3.429]]}}, "structure_relaxed_by_dft": {"cubic_cell_side_angstrom": 10.17, "positions_angstrom": {"Al": [[6.351, 5.908, 1.856], [5.67, 2.563, 8.159]], "La": [[6.086, 5.933, 5.38], [1.614, 6.383, 4.845], [6.843, 1.691, 4.745], [10.14, 3.475, 7.097], [7.315, 1.46, 0.968], [3.277, 0.723, 3.012], [3.373, 7.77, 8.314]], "N": [[5.62, 1.475, 6.718], [3.194, 0.23, 8.25], [8.053, 8.612, 2.887], [5.808, 7.664, 1.685], [0.883, 9.342, 9.574], [3.768, 7.141, 5.713], [9.259, 7.417, 0.697], [3.988, 9.997, 5.261], [0.981, 8.04, 6.709], [0.115, 7.716, 3.48], [1.576, 2.283, 3.721], [2.967, 1.513, 0.673], [3.38, 6.728, 0.616], [8.021, 5.822, 2.716], [2.658, 4.555, 2.634]], "O": [[7.251, 7.511, 6.349], [4.752, 2.579, 3.28], [6.057, 0.197, 2.681], [6.464, 4.843, 0.481], [5.751, 8.089, 8.492], [2.613, 4.166, 10.066], [0.442, 0.528, 7.302], [2.009, 4.49, 6.678], [5.806, 8.241, 4.281], [9.085, 9.4, 5.451], [4.58, 3.907, 7.614], [8.79, 7.929, 8.347], [9.694, 5.756, 6.63], [0.744, 3.012, 1.291], [10.117, 4.401, 3.54], [7.632, 4.084, 4.844], [8.407, 9.999, 10.147], [0.915, 5.619, 1.16], [9.031, 4.835, 9.728], [1.161, 2.11, 9.006], [3.001, 2.121, 6.379], [4.002, 4.276, 5.067], [5.253, 5.193, 3.056], [7.993, 2.967, 2.593], [7.236, 3.24, 8.723], [7.101, 5.851, 8.261], [9.587, 0.504, 3.26], [0.697, 6.438, 8.849], [9.498, 2.093, 5.359], [4.067, 9.337, 0.511], [5.342, 1.437, 9.576], [3.556, 8.378, 3.044], [1.212, 0.049, 4.942]], "Si": [[6.413, 8.758, 2.826], [0.353, 1.359, 4.333], [9.351, 9.113, 3.829], [7.411, 4.73, 9.381], [10.034, 6.06, 0.04], [1.925, 2.699, 0.196], [4.039, 0.827, 6.605], [4.157, 7.941, 1.461], [8.986, 7.231, 2.43], [2.544, 5.364, 1.041], [1.406, 0.441, 8.638], [3.409, 3.69, 6.502], [10.071, 7.041, 7.52], [9.492, 8.851, 9.898], [0.394, 9.513, 6.18], [7.106, 7.482, 7.92], [1.173, 3.575, 2.778], [4.148, 4.065, 3.425], [3.935, 0.602, 9.839], [4.224, 8.428, 4.749], [8.431, 4.31, 3.411]]}}, "run_times": ["a learned potential's quench at 7 K/ps in LAMMPS, 4 melts to a run, 4 runs (402 atoms): 4,635 to 4,738 s each on 4 vCPUs (AMD EPYC).", "a learned potential's quench of 6 small cells in LAMMPS (78 atoms): 272 s on 4 vCPUs (AMD EPYC).", "r²SCAN relaxation, 6 runs (78 to 81 atoms): 37 to 182 s each on 16 vCPUs (AMD EPYC, Intel Xeon).", "r²SCAN single point, 6 runs (78 to 81 atoms): 7 to 21 s each on 16 vCPUs (AMD EPYC, Intel Xeon).", "HSE06 single point, 6 runs (78 to 81 atoms): 13 to 23 s each on 16 vCPUs (AMD EPYC, Intel Xeon)."]}